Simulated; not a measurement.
{"formula": "FrAsTeO6", "space_group": "P312", "property": "Bader charges", "method": {"name": "r²SCAN, with Bader's analysis of the density", "program": "our DFT code", "known_error": "In our tests on over 100 crystals, our DFT code's and VASP's mean charges of an element differed by 0.01 e in the median, and by about 0.3 e at most, in perchlorates, where our DFT code's match a calculation with all the electrons."}, "notes": ["A Bader charge is not an oxidation state: in a salt it's usually smaller, and in an alloy it also counts how the atoms share the space.", "Our own script averages the atoms' charges, and gives any maximum of the density on a bond between two like atoms of a non-metal or metalloid to those atoms.", "The values leave out spin–orbit coupling.", "The remaining notes are on the crystal's structure and ground state.", "Nearly all the compounds of Fr from which the hull is built are copies of like elements' compounds, so a missing competing phase is likelier than usual.", "The gap in r²SCAN is typically 20 to 30% too narrow, by our tests."], "structure": {"cell": {"a": 5.03, "c": 7.059}, "sites": [["Fr", "1a", 0, 0, 0], ["As", "1d", "1/3", "2/3", 0.5], ["Te", "1f", "2/3", "1/3", 0.5], ["O", "6l", 0.0131, 0.3903, 0.6512]], "relaxed_in": "r²SCAN", "starting_structure": "a guess, made by putting other elements into another crystal's structure, with its cell estimated from like compounds, by learned potentials and a fit to DFT's volumes"}, "values": {"mean_charges_e": {"Fr": 0.94, "As": 2.83, "Te": 3.39, "O": -1.19}, "mean_basin_volumes_Å3": {"Fr": 42.4, "As": 6.1, "Te": 8.8, "O": 15.2}}, "ground_state": {"method": "r²SCAN", "program": "our DFT code", "energy_above_hull_meV_per_atom": 0, "magnetic_order": "none"}, "notes_on_the_results": {"notes": ["The basins leave out 4% of the cell, where the density is under 0.001 electrons per bohr³."]}, "run_times": {"this_property": ["Our DFT code, r²SCAN single point with Bader charges (9 atoms, 294 k-points): 29 s on 4 vCPUs (Intel Xeon)."]}}